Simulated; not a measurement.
{"subject": "Segregation of B to the Σ3 (112)[1-10] symmetric tilt boundary of Rh (fcc)", "series": ["Guests at the Σ3 (112)[1-10] symmetric tilt boundary of Rh (fcc), in which the guest changes", "B at the grain boundaries of Rh (fcc), in which the boundary changes", "B at the Σ3 (112)[1-10] symmetric tilt boundary of fcc metals, in which the host changes"], "method": "Plane-wave PAW r²SCAN, at a cutoff of 450 eV, with no spin–orbit coupling, zero-point energy or entropy. The periodic cell has 128 sites and one guest for every 0.71 nm² of the boundary, 8.5 Å from its images. Its size is fixed, and its second boundary, whose atoms are held, is 12.6 Å away. The learned potential PET-MAD proposed forms at the boundary from 53 starts. r²SCAN relaxed 7 of those forms, mostly the likeliest to be lowest. The perfect crystal, in a cell of 108 sites, was searched likewise. The starts had the guest both on sites and in holes, and an atom that it replaces goes to the perfect crystal. A guest beside a vacancy wasn't tried, and a large one may lie lower there. Relaxations ran to 0.015 eV/Å, looser than the program's default, on 5 k-points with a Gaussian smearing of 0.25 eV. Each energy is a single point on 33 k-points, at a smearing of 0.15 eV, with a search for lower electronic states, extrapolated to no smearing. In those the program solves a few k-points and interpolates to the rest, which isn't its default, and the search's trials take a coarser mesh. The other cells' meshes are about as dense. The other methods are such single points on r²SCAN's lowest structures, scaled to their own volume of Rh: PBEsol (360 eV, lengths × 0.9943) and RPBE (360 eV, lengths × 1.0142). Neighbours are an element's atoms up to 1.25 times as far as its nearest. A segregation energy is a form's energy less that of the guest's lowest form in the perfect crystal, so a negative one means that the boundary binds it. Whether the guest would dissolve or precipitate isn't tested.", "known_errors": "In our tests on 14 cases in metals, twice the area moved the lowest segregation energy by 0.04 eV on average (6% of the mean size, and at most 0.20 eV), and the change in the work of separation by 0.05 eV on average (5% of the mean size, and at most 0.39 eV). Harder searches on other potentials found a form over 0.05 eV lower, in the bulk or at the boundary, in none of 40 random cases, and on the faces in 1 of 40.", "lab_check": "This sort missed its lab check, of segregation energies in metals. Differences between guests' enthalpies in one metal were off by 0.43 eV, or 139% of their measured size. The median of three of our higher-energy boundaries stood for a polycrystal. Ours is the lowest site's energy at 0 K, while a measurement is made hot, and averages over many sites.", "clean_boundary": {"method": "r²SCAN", "crystal": "fcc", "sigma": 3, "disorientation_deg": 60.0, "energy_J_m2": 0.969, "excess_volume_A": 0.21, "work_of_separation_J_m2": 4.25, "roomiest_hole_radius_A": 2.03, "roomiest_hole_radius_in_the_bulk_A": 1.9, "repeat_in_coincidence_cells": 1, "found_by": "A search of 2,551 trials on interatomic potentials, ranked by the learned PET-MAD, varied the grains' slide, the boundary's number of atoms and its repeat, at the crystal's composition. r²SCAN relaxed the lowest candidates, and this is the lowest of those that ended soundly, or the simplest that ties with it."}, "in_the_perfect_crystal": [{"form": "interstitial", "r²SCAN": {"nearest_site_of_the_clean_cell_A": 1.9, "guest_to_neighbours_A": {"Rh": [2.03, 2.03, 2.03, 2.03, 2.03, 2.03]}, "guest_Voronoi_volume_A3": 8.3, "largest_move_of_the_host_A": 0.13, "guest_Bader_charge_e": 0.31}}, {"form": "in place of Rh", "r²SCAN": {"site_without_the_guest": {"neighbours": "12 Rh at a mean 2.69 Å", "Voronoi_volume_A3": 13.7}, "guest_off_that_site_A": 1.31, "guest_to_neighbours_A": {"Rh": [2.03, 2.03, 2.03, 2.03, 2.49]}, "guest_Voronoi_volume_A3": 12.1, "largest_move_of_the_host_A": 0.06, "guest_Bader_charge_e": 0.33, "above_the_lowest_eV": 1.23}}], "at_the_boundary": [{"form": "interstitial, 0.5 Å from the plane", "such_places_per_nm2": 11.31, "r²SCAN": {"nearest_site_of_the_clean_cell_A": 1.95, "guest_to_neighbours_A": {"Rh": [2.07, 2.1, 2.1, 2.22, 2.22, 2.3, 2.31]}, "guest_Voronoi_volume_A3": 9.4, "largest_move_of_the_host_A": 0.12, "guest_Bader_charge_e": 0.2, "segregation_energy_eV": -1.08}}, {"form": "interstitial, 2.8 Å from the plane", "such_places_per_nm2": 11.31, "r²SCAN": {"nearest_site_of_the_clean_cell_A": 1.83, "guest_to_neighbours_A": {"Rh": [2.0, 2.03, 2.03, 2.04, 2.07, 2.07]}, "guest_Voronoi_volume_A3": 8.5, "largest_move_of_the_host_A": 0.18, "guest_Bader_charge_e": 0.33, "segregation_energy_eV": -0.29}}, {"form": "interstitial, 4.4 Å from the plane", "such_places_per_nm2": 11.31, "r²SCAN": {"nearest_site_of_the_clean_cell_A": 1.88, "guest_to_neighbours_A": {"Rh": [2.02, 2.02, 2.02, 2.02, 2.04, 2.05]}, "guest_Voronoi_volume_A3": 8.3, "largest_move_of_the_host_A": 0.14, "guest_Bader_charge_e": 0.32, "segregation_energy_eV": -0.02}}, {"form": "interstitial, 3.5 Å from the plane", "such_places_per_nm2": 11.31, "r²SCAN": {"nearest_site_of_the_clean_cell_A": 1.89, "guest_to_neighbours_A": {"Rh": [2.01, 2.01, 2.02, 2.02, 2.05, 2.05]}, "guest_Voronoi_volume_A3": 8.4, "largest_move_of_the_host_A": 0.16, "guest_Bader_charge_e": 0.29, "segregation_energy_eV": 0.08}}, {"form": "off its site, 0.5 Å from the plane, with one Rh site left empty 2.3 Å away", "such_places_per_nm2": 11.31, "r²SCAN": {"site_without_the_guest": {"neighbours": "10 Rh at a mean 2.65 Å", "Voronoi_volume_A3": 14.6}, "guest_off_that_site_A": 2.28, "guest_to_neighbours_A": {"Rh": [2.05, 2.07, 2.09, 2.22, 2.24, 2.25]}, "guest_Voronoi_volume_A3": 11.0, "largest_move_of_the_host_A": 0.13, "guest_Bader_charge_e": 0.24, "segregation_energy_eV": 0.44}}], "lowest_form": {"segregation_energy_eV": {"r²SCAN": -1.08, "PBEsol": -1.25, "RPBE": -0.95}, "agreement": "The methods agree on the sign. In r²SCAN, PBEsol and RPBE the boundary binds the guest. They span 0.30 eV, or 24% of the largest."}, "cohesion": {"method": "The cell is parted at the weakest cut that was found for the clean boundary (others may be as weak) by 13 Å of vacuum, with a dipole correction, and relaxed. The change in the work of separation is the guest's energy on the faces less that in its lowest form at the boundary (Rice and Wang's measure), so a positive one strengthens it and a negative one embrittles it. This is ideal brittle parting, with no plasticity, and it matters only as far as the guest gathers there. r²SCAN relaxed 2 of the potential's forms on the faces.", "lab_check": "This sort passed its lab check, of the sign of a guest's effect on cohesion in metals. Most of those measurements are loose, and the size of the change is unchecked.", "with_the_guest_in_its_lowest_form_on_or_just_under_either_face": {"form": "added, 0.2 Å beneath the outermost plane of a face", "r²SCAN": {"guest_to_neighbours_A": {"Rh": [2.02, 2.02, 2.02, 2.02, 2.39]}, "largest_move_of_the_host_A": 0.14, "guest_Bader_charge_e": 0.26, "change_in_work_function_eV": 0.08, "segregation_energy_eV": -0.96}, "change_in_work_of_separation_eV_per_guest": {"r²SCAN": 0.13, "PBEsol": 0.26, "RPBE": 0.2}, "at_this_coverage": {"r²SCAN": {"J_m2": 0.03, "percent_of_the_clean_work": 0.7}}, "agreement": "The methods agree on the sign. In r²SCAN, PBEsol and RPBE it raises the work of separation of the boundary. They span 0.13 eV, or 50% of the largest."}, "with_the_guest_left_where_that_cut_finds_it": "the same form"}, "structure": {"about": "The lowest form at the boundary, relaxed in r²SCAN, in Å, from the guest outwards. The boundary is normal to z.", "cell": [[5.375, 6.583, 0.0], [-5.375, 6.583, 0.0], [0.0, 0.0, 25.238]], "atoms": "B 0.00 0.00 0.00; Rh 0.00 0.78 -1.92; Rh 1.37 -0.39 1.54; Rh -1.37 -0.39 1.54; Rh 1.37 -1.43 -1.00; Rh -1.37 -1.43 -1.00; Rh 1.35 1.87 0.05; Rh -1.36 1.87 0.05; Rh 0.00 -2.62 0.88; Rh 0.00 1.82 2.37; Rh 2.70 0.72 -1.85; Rh -2.71 0.72 -1.85; Rh 0.00 -1.48 -3.33; Rh 2.70 -2.60 0.88; Rh -2.70 -2.60 0.88; Rh 0.00 -0.38 3.90; Rh 2.69 1.80 2.36; Rh -2.70 1.80 2.36; Rh 1.35 2.95 -2.46; Rh -1.36 2.95 -2.46; Rh 0.00 4.00 0.87; Rh 1.34 -2.57 3.18; Rh -1.35 -2.57 3.18; Rh 4.03 -0.37 1.51; Rh -4.03 -0.37 1.51; Rh 4.03 -1.41 -1.01; Rh -4.03 -1.41 -1.01; Rh 1.35 0.72 -4.15; Rh -1.36 0.72 -4.15; Rh 2.68 -1.47 -3.30; Rh -2.69 -1.47 -3.30; Rh 1.33 -3.64 -2.46; Rh -1.34 -3.64 -2.46; Rh 2.69 -0.38 3.91; Rh -2.70 -0.38 3.91; Rh 1.34 -4.73 0.06; Rh -1.35 -4.73 0.06; Rh 1.34 1.80 4.69; Rh -1.35 1.80 4.69; Rh 1.34 4.01 3.18; Rh -1.34 4.01 3.18; Rh 0.00 -4.79 2.35; Rh 0.00 2.92 -4.82; Rh 4.03 0.73 -4.14; Rh -4.04 0.73 -4.14; Rh 1.34 -1.48 -5.64; Rh -1.35 -1.48 -5.64; Rh 0.00 -3.67 -4.82; Rh 0.00 -2.59 5.49; Rh 0.00 5.11 -3.30; Rh 0.00 -5.87 -1.83; Rh 2.69 2.92 -4.82; Rh -2.69 2.92 -4.82; Rh 1.34 -0.38 6.21; Rh -1.35 -0.39 6.21; Rh 0.00 0.71 -6.44; Rh 2.69 -2.59 5.49; Rh -2.69 -2.59 5.49; Rh 0.00 3.99 5.49; Rh 1.34 -4.78 4.69; Rh -1.34 -4.78 4.69; Rh 2.69 0.71 -6.45; Rh -2.70 0.71 -6.45; Rh 4.03 -1.48 -5.63; Rh -4.04 -1.48 -5.63; Rh 0.00 1.81 7.01; Rh 0.00 6.20 3.88; Rh 4.04 -0.39 6.22; Rh -4.04 -0.39 6.22; Rh 2.69 1.81 7.01; Rh -2.69 1.81 7.01; Rh 1.34 2.91 -7.14; Rh -1.35 2.91 -7.14; Rh 0.00 -1.48 -7.95; Rh 1.34 -3.67 -7.15; Rh -1.35 -3.67 -7.15; Rh 1.34 -2.59 7.82; Rh -1.34 -2.59 7.82; Rh 0.00 -4.78 7.01; Rh 0.00 -0.40 8.51; Rh 2.69 -1.48 -7.95; Rh -2.69 -1.48 -7.95; Rh 0.00 -5.87 -6.44; Rh 1.34 3.99 7.82; Rh -1.34 3.99 7.82; Rh 1.34 0.71 -8.77; Rh -1.35 0.71 -8.77; Rh 2.69 -0.40 8.51; Rh -2.69 -0.40 8.51; Rh 0.00 5.10 -7.95; Rh -1.34 1.81 9.34; Rh 1.34 1.81 9.34; Rh 4.03 0.71 -8.77; Rh -4.03 0.71 -8.77; Rh 0.00 2.89 -9.45; Rh 0.00 -3.69 -9.45; Rh 2.69 2.90 -9.45; Rh -2.69 2.89 -9.45; Rh 1.34 -1.48 -10.28; Rh -1.35 -1.48 -10.28; Rh 0.00 -2.61 10.18; Rh 0.00 6.18 8.51; Rh 1.34 -4.78 9.34; Rh -1.34 -4.78 9.34; Rh 2.69 -2.61 10.18; Rh -2.69 -2.61 10.18; Rh 1.34 -0.39 10.80; Rh -1.34 -0.39 10.80; Rh 0.00 3.97 10.18; Rh 0.00 0.68 -11.12; Rh 4.03 -1.48 -10.28; Rh -4.03 -1.48 -10.28; Rh 2.69 0.68 -11.12; Rh -2.69 0.68 -11.12; Rh 4.03 -0.39 10.80; Rh -4.03 -0.39 10.80; Rh 0.00 1.74 11.61; Rh 2.69 1.74 11.61; Rh -2.69 1.74 11.61; Rh 1.34 2.91 -11.74; Rh -1.34 2.91 -11.74; Rh 1.34 -3.68 -11.74; Rh -1.34 -3.68 -11.74; Rh 0.00 -4.84 11.61; Rh 0.00 -5.90 -11.12; Rh 0.00 -1.55 -12.56; Rh 2.69 -1.55 -12.56; Rh -2.69 -1.55 -12.56; Rh 0.00 5.03 -12.56"}, "run_times": ["relaxations with the learned potential PET-MAD, which propose the guest's sites, 3 runs (108 to 128 atoms): 91 to 159 s each on 16 vCPUs (AMD EPYC, Intel Xeon).", "r²SCAN relaxation, 12 runs (108 to 129 atoms): 100 to 1,093 s each on 8 vCPUs (AMD EPYC, Intel Xeon).", "r²SCAN single point, with a search for lower electronic states, in the DFT code, 4 runs (108 to 129 atoms): 33 to 165 s each on one H200.", "r²SCAN single point, with a search for lower electronic states, in the DFT code (109 atoms): 34 s on one H100.", "PBEsol stresses of the perfect crystal, for its lattice, in the DFT code (1 atoms): 6 s on 16 vCPUs (AMD EPYC).", "PBEsol single point, with a search for lower electronic states, in the DFT code, 2 runs (108 to 109 atoms): 144 to 432 s each on 8 vCPUs (AMD EPYC).", "RPBE stresses of the perfect crystal, for its lattice, in the DFT code (1 atoms): 5 s on 16 vCPUs (AMD EPYC).", "RPBE single point, with a search for lower electronic states, in the DFT code, 2 runs (108 to 109 atoms): 247 to 432 s each on 8 vCPUs (AMD EPYC).", "r²SCAN single point, with a search for lower electronic states, in the DFT code, 6 runs (128 to 129 atoms): 654 to 1,266 s each on 16 vCPUs (AMD EPYC, Intel Xeon).", "PBEsol single point, with a search for lower electronic states, in the DFT code, 3 runs (128 to 129 atoms): 19 to 26 s each on one H200.", "RPBE single point, with a search for lower electronic states, in the DFT code, 3 runs (128 to 129 atoms): 20 to 29 s each on one H200.", "r²SCAN relaxation (128 atoms): 321 s on 16 vCPUs (AMD EPYC).", "r²SCAN relaxation, 3 runs (128 to 129 atoms): 14 to 17 s each on one H200.", "PBEsol single point, with a search for lower electronic states, in the DFT code (128 atoms): 897 s on 16 vCPUs (AMD EPYC).", "RPBE single point, with a search for lower electronic states, in the DFT code (128 atoms): 710 s on 16 vCPUs (Intel Xeon)."]}